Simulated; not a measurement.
{"film": "amorphous InGaZnO₄ of low density (5.53 g/cm³)", "defect": "an added N₂ molecule", "series": "N₂ molecules in amorphous InGaZnO₄ of low density (5.53 g/cm³), from site to site", "method": "Plane-wave PAW DFT in our DFT code, at the one k-point (¼, ¼, ¼) and at the film's own fixed lattice. r²SCAN found the structures, with the middle of a smooth cutoff at 330 eV in the searches and then at 540 eV. HSE06, DD-PBE0 and HISS are single points at those structures, at 510 eV. DD-PBE0 has 1/ε∞ = 0.292 of exact exchange, by the film's calculated ε∞, and HISS is a double range-separated hybrid. An even number of electrons was relaxed without spin, and then tested for a lower magnetic state in r²SCAN, but not in the hybrids. \"HSE06, relaxed\" is no single point, but has each structure converged again in HSE06. At each charge DFT relaxed starting structures about the site. Where a first round of those gave a form of the wanted sort, with an even number of electrons, a learned potential proposed more. The lowest form of that sort was taken, which needn't be the lowest in the cell. Where hops were searched, it then settled, step by step, into any lower minimum that it reaches with its charge kept, either over less than 0.2 eV or, if that minimum is no hop away, by a way no higher than its lowest hop. The film wasn't annealed about it. Only whole, neutral N₂ was searched. The first starts lay within about 3.5 Å of the chosen O, and were followed wherever they relaxed to. No dispersion correction was added, which would lower a molecule's energy in the film. Its turning and rattling are treated as harmonic vibrations, which is crude in a wide void. A hop moves the defect by over 1.5 Å, or changes which anions are bonded to each other. It keeps its charge all the way, and in r²SCAN has a barrier back of at least 0.15 eV. Ways on which the charge leaves for a band weren't aimed at, and don't count. A hop may only cross the void that it's in, and leaving that can take several times as much, so the lowest doesn't show how mobile it is. It starts beside its cell's widest void, so the barriers to leaving that are probably higher than those between narrower places. A hop's barrier is r²SCAN's highest saddle over the start, with no zero-point energy or correction for images. Where it has several, those within 0.1 eV of that one were tested too, and some lower ones, as where its prefactor is large. Its rate adds the waiting time over any of them that lengthens the wait by a quarter or more in some method. An untested one may still be the slowest. A rate is along that one way, and counts no time in any minimum but the start. A hop's end may fall further. A single hop may be undone, so these aren't the activation energies of diffusion. Climbing-image nudged elastic bands (NEBs) ran towards the likeliest neighbouring minima. A saddle was sought at each hump, and any that converged was relaxed down both sides, until saddles, or NEBs with no hump, joined the two ends, or a few rounds had run. The lowest hops found are given, with each sort of end in turn. Rates are from harmonic transition-state theory with quantum modes and no thermal expansion, times Skodje and Truhlar's tunnelling factor for a parabolic barrier. A prefactor is one saddle's rate divided by exp(−barrier/kT), so it includes the zero-point energy, which the barrier leaves out. Every method's rate has r²SCAN's prefactor, in which any other mode within 15 cm⁻¹ of zero counts as 15. The modes are the whole cell's, at the lower cutoff. Structures and charges are r²SCAN's. A way that was still unjoined after a few rounds of NEBs was dropped, unless those put it under every joined hop, in which case more were run. In, Ga and Zn count as bonded to O, F or N within 2.65, 2.35 and 2.5 Å, and to Cl within 0.35 more. Two anions are bonded within 2.1 Å, or 2.3 with Cl. A metal's count of O leaves out an added O₂. Its bond to O is broken or made if it passes that length by 0.15 Å on both sides.", "film's_making": "The film is modelled by 8 cubic, periodic and stoichiometric cells of 168 atoms, with no surface and no hydrogen of their own. A learned potential cooled each from a melt, at 10 K/ps from 1,900 to 700 K, in a swollen box that it then released, which left it less dense, with wider voids. r²SCAN relaxed the cells to zero pressure, though a cube keeps a shear stress of about 1 GPa, and aged them: it put a vacancy (neutral, and +2) or a proton at each O, or a hydride beside each metal atom, relaxed, undid that and relaxed again, and kept any form that was over 0.04 eV lower with no O–O or metal–metal bond. A wider search can still find lower ones. A sputtered or ALD film isn't made so, and its structure may differ.", "known_errors": "At 14 sites of seven such defects in two compositions, r²SCAN's search was repeated with about twice the starts and paths. Two, of F and Cl in an O's place, found lower starts and hadn't ended. Of the others' 14 lowest barriers, eight stayed within 0.05 eV, and six fell, by 3 to 23%, so a lower hop is often missed. Converged again in cells four times as large, in r²SCAN at the lower cutoff, 13 barriers moved by 0.06 eV (root mean square; 4% of their mean), and one of them by about 20%. Another, which moves 26 atoms, didn't converge there. At the same structures, 94 r²SCAN barriers, none of them O₂'s, differed in VASP by 0.05 eV (root mean square; 4% of their mean), and the oxide ion's by 9%. Against the RPA at the same structures, 131 barriers of F, Cl, N₂ and the oxide ion differed by 8% in r²SCAN, 4% in HSE06, 5% in DD-PBE0 and 14% in HISS (root mean squares, over their mean of 1.3 eV). These defects' prefactors weren't tested, and nor was the harmonic approximation.", "lab_check": "We know of no measured barrier or rate that is surely this defect's, so these values are unchecked.", "cell": {"atoms": "In24 Ga24 Zn24 O96", "side_Å": 13.13, "film's_density_g/cm³": 5.53}, "site": "cell 3, site 116, an O that was chosen beside its cell's widest void", "charges": [{"charge": "0", "start": {"it_is": "an N₂ molecule", "bonds": ["N–N at 1.093 Å"], "its_anions": [{"atom": "N", "its_metals_(and_how_many_O_each_has)": "none", "Bader_charge_e": -0.02}, {"atom": "N", "its_metals_(and_how_many_O_each_has)": "none", "Bader_charge_e": -0.02}]}, "search": "12 relaxations at neighbouring places, 7 NEBs and 3 saddles, some of which may be the same", "hops": [{"hop": "N₂ moves to another place", "its_move_Å": 6.15, "saddles_on_the_way": 3, "film's_change": {"furthest_move": "N by 6.50 Å", "move_over_0.5_Å": "2 N, 4 O, 2 Zn and 1 Ga", "bonds_broken": "1 Zn–O", "bonds_made": "1 Ga–O and 4 Zn–O"}, "saddle": {"its_unstable_mode_moves_most": "N", "bonds": ["N–N at 1.105 Å"], "its_anions": [{"atom": "N", "its_metals_(and_how_many_O_each_has)": "Zn at 2.27 Å (4 O)", "Bader_charge_e": -0.1}, {"atom": "N", "its_metals_(and_how_many_O_each_has)": "Zn at 2.41 Å (4 O), Zn at 2.49 Å (4 O)", "Bader_charge_e": -0.05}], "atoms_within_3.5_Å_of_the_moving_N_xyz": "N 0.00 0.00 0.00; N 0.70 -0.66 0.54; Zn -0.03 -1.54 -1.66; O 0.69 2.27 0.56; O 1.53 -0.23 -1.88; Zn -1.27 -1.65 1.50; Ga -0.22 1.57 2.04; O -1.01 -2.40 -0.25; O -0.35 -0.23 2.64; Zn 0.87 2.44 -1.32; O 2.90 0.47 0.89; Ga 2.99 -0.38 -0.74; O -2.02 1.83 1.73", "imaginary_wavenumber_cm⁻¹": 108}, "end": {"it_is": "an N₂ molecule", "bonds": ["N–N at 1.097 Å"], "its_anions": [{"atom": "N", "its_metals_(and_how_many_O_each_has)": "Zn at 2.45 Å (4 O)", "Bader_charge_e": -0.08}, {"atom": "N", "its_metals_(and_how_many_O_each_has)": "Zn at 2.47 Å (4 O)", "Bader_charge_e": -0.06}]}, "end_over_the_start_eV": {"r²SCAN": 2.43, "HSE06": 2.82, "DD-PBE0": 2.83, "HISS": 3.03, "HSE06, relaxed": 2.82}, "barrier_eV": {"r²SCAN": 3.37, "HSE06": 3.75, "DD-PBE0": 3.77, "HISS": 4.01, "HSE06, relaxed": 3.76}, "barrier's_range_across_methods": {"eV": 0.64, "percent_of_their_mean": 17}, "zero-point_change_eV": 0.0, "rates": {"100 °C": {"prefactor_THz": 0.0011, "log10_of_the_rate_per_second": {"r²SCAN": -36.4, "HSE06": -41.6, "DD-PBE0": -41.9, "HISS": -45.1, "HSE06, relaxed": -41.7}, "range_in_decades": 8.7}, "250 °C": {"prefactor_THz": 0.00084, "log10_of_the_rate_per_second": {"r²SCAN": -23.5, "HSE06": -27.2, "DD-PBE0": -27.4, "HISS": -29.7, "HSE06, relaxed": -27.3}, "range_in_decades": 6.2}, "400 °C": {"prefactor_THz": 0.00072, "log10_of_the_rate_per_second": {"r²SCAN": -16.4, "HSE06": -19.2, "DD-PBE0": -19.4, "HISS": -21.1, "HSE06, relaxed": -19.3}, "range_in_decades": 4.8}}}]}], "note_on_the_runs": "A run of rough relaxations has up to four, with the time of all and the steps of the longest.", "run_times": ["rough r²SCAN relaxations of a search, in our DFT code, 3 runs (170 atoms): 1,022 to 2,132 s each on 4 vCPUs (AMD EPYC, Intel Xeon).", "rough r²SCAN bands, with their saddles and descents, in our DFT code, 7 runs (170 atoms): 206 to 3,055 s each on 4 vCPUs (AMD EPYC, Intel Xeon).", "r²SCAN saddle search and single point, in our DFT code (170 atoms): 248 s on 8 vCPUs (AMD EPYC).", "single points in HSE06, DD-PBE0, HISS, with the search for lower states, in our DFT code, 2 runs (170 atoms): 40 to 41 s each on one H100.", "HSE06 saddle search and single point, in our DFT code (170 atoms): 33 s on one H100.", "r²SCAN relaxation and single point, in our DFT code (170 atoms): 239 s on 8 vCPUs (AMD EPYC).", "HSE06 relaxation and single point, in our DFT code (170 atoms): 25 s on one H100.", "the whole cell's rough r²SCAN force constants, by finite differences, in our DFT code, 2 runs (170 atoms): 245 to 254 s each on one H100."]}